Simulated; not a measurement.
{"formula": "Ag3O2(CO3)2", "space_group": "P2_1/c", "property": "orbital make-up of the electronic states", "method": {"name": "r²SCAN, with Löwdin's projections of the states", "program": "our DFT code", "known_error": "In our tests on 61 crystals, our DFT code and VASP agreed within 0.05 eV on a centre and 1 point on a share nine times in ten, but another choice of orbitals often changes a share by 10 to 60% of itself, and typically moves a centre by 0.1 eV, or by 0.3 for an early metal's d and 0.7 for a metal's p."}, "notes": ["Our DFT code projects the states on free atoms' orbitals, made orthogonal by Löwdin's method, and our own script averages over energy, so counts and shares are approximate.", "A shell's centre is the mean energy of the middle 80% of its filled states, over all its element's atoms, and its marks are the means around their 10% and 90% points. Its count includes its share of the bonds, so a formally empty shell has one too.", "What a shell has below the lowest energy that is counted, as in the 2s bands of N, O and F, is left out, so its count can be short.", "Energies are from the valence-band top, and states are counted down to −12 eV. A shell may have gaps between its marks, so its centre is a mean and needn't be a level. Weight in a distant band can pull a mark far out, and the centre too.", "The shares of the highest filled and the lowest empty state are means over any states that are degenerate with them. Those within 0.3 eV can differ, since a flatter band nearby can outweigh that state.", "The rest of the states lies in shells that aren't named, such as most elements' outer s, or in no orbital, as between the atoms. Most metals' empty p shells aren't projected on, so their neighbours' counts and shares take in part of that weight.", "The remaining notes are on the crystal's structure and ground state.", "r²SCAN can choose the wrong magnetic order, or give one to a crystal that really has none."], "caution": "The crystal's structure or ground state is in some doubt; see the notes after the results.", "structure": {"cell": {"a": 5.149, "b": 5.999, "c": 11.204, "beta": 91.95}, "sites": [["Ag", "2a", 0, 0, 0], ["Ag", "4e", 0.2441, 0.0081, 0.5908], ["C", "4e", 0.3274, 0.6842, 0.3202], ["O", "4e", 0.0711, 0.1845, 0.4553], ["O", "4e", 0.1099, 0.5799, 0.3321], ["O", "4e", 0.4155, 0.7062, 0.2161], ["O", "4e", 0.4494, 0.7378, 0.9124]], "relaxed_in": "r²SCAN", "starting_structure": "a guess, made by putting other elements into another crystal's structure, and relaxing or resizing it with learned potentials"}, "values": {"filled_shells": {"Ag 4d": {"electrons_per_atom": 9.2, "centre_eV": -4.13, "lower_mark_eV": -6.6, "upper_mark_eV": -2.0}, "C 2p": {"electrons_per_atom": 1.4, "centre_eV": -6.99, "lower_mark_eV": -8.0, "upper_mark_eV": -4.9}, "O 2p": {"electrons_per_atom": 4.7, "centre_eV": -4.14, "lower_mark_eV": -8.2, "upper_mark_eV": -1.5}}, "shares_within_0.3_eV_of_the_valence_band_top_percent": {"O 2p": 59, "Ag 4d": 36, "the rest": 4}, "shares_within_0.3_eV_of_the_conduction_band_bottom_percent": {"O 2p": 58, "Ag 4d": 37, "the rest": 5}, "shares_of_the_highest_filled_state_percent": {"O 2p": 60, "Ag 4d": 36, "C 2p": 1, "the rest": 4}, "shares_of_the_lowest_empty_state_percent": {"O 2p": 57, "Ag 4d": 37, "the rest": 5}}, "ground_state": {"method": "r²SCAN", "program": "our DFT code", "energy_above_hull_meV_per_atom": 55, "magnetic_order": "antiferromagnetic"}, "notes_on_the_results": {"notes": ["The remaining notes are on the crystal's structure and ground state.", "In r²SCAN, a gap as narrow as this crystal's is often half the real one, or less."]}, "run_times": {"this_property": ["Our DFT code, r²SCAN single point with density of states (52 atoms, 45 k-points, 300-point k-mesh for the density of states, spin-polarised): 13 min on 16 vCPUs (AMD EPYC)."]}}